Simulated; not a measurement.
{"property": "ideal tensile strength", "host": "Mo", "host_structure": "bcc", "load": "tension along [1 0 0]", "guest": "Pb on 1 of 16 Mo sites", "cell": "Mo15Pb", "series": ["The ideal strength of bcc Mo in tension along [1 0 0], with a guest on 1 of 16 Mo sites", "The ideal strength of bcc Mo in tension along [1 0 0], by its share of Pb on Mo sites"], "definition": "The crystal is stretched along [1 0 0], which is z, with its atoms and the other five stresses relaxed. The x axis is along [0 1 0]. The guests form an ordered, neutral superlattice, whether or not so much would dissolve. Its planes of guests can set the peak, so a random solution's strength may be quite different. The ideal strength is the first peak of the true stress against the engineering strain, along a path that keeps the cell's periodicity and the symmetry that the load leaves. It is an upper bound for a crystal with no defects, and real ones usually fail far below it.", "method": "r²SCAN, PBEsol and RPBE each relaxed the crystal and followed its own path, in VASP 6.6.1 (a patched build), in a cell of 16 atoms with 432 k-points and Methfessel–Paxton smearing of 0.2 eV. All values are from plane waves to 600 eV and the PAW datasets Mo_sv_GW and Pb_d_GW. Stresses were corrected for the basis's Pulay stress. An optimiser of ours relaxed whatever the load's symmetry leaves free, until what was left should change the stress by about 1% or 0.02 GPa, though a point, even the peak, can be some 6% high where the crystal is about to give way. The highest point was then nudged, within that symmetry, and relaxed again more tightly. A fall of under 2% or 0.12 GPa isn't counted as a peak. The peak is the highest calculated point, so its strain can be off by half a step, and its stress can be about 2% low. The runs had no spin, and at the highest stress a start from parallel moments found no lower state. With no load, the cell was also relaxed from a shake, which found nothing over 0.015 eV lower. The pure host's path, on its own usual k-mesh, was tested near its highest stress, and further back if it was unstable there. The test took the phonons by finite displacements (Phonopy), at the 32 wavevectors of a supercell of 32 atoms with 216 k-points, and long waves in every direction from the elastic constants under that stress. It misses instabilities at other wavevectors, and any that has healed by that strain. Wavevectors are in the conventional cell's reciprocal vectors. There is no spin–orbit coupling, zero-point motion or temperature.", "known_errors": "Values of this sort haven't been checked against measurements. In a sample of cases, a finer k-mesh with less smearing moved most peaks by under 1%, but several metals' by up to 7%. Where a curve pauses, the mesh can also decide whether that pause counts as the first peak, and so change the value severalfold. Single points in a second code, our DFT code, on the same structures gave most peak stresses within 2%, and all over 1 GPa within 6%. A metal's first slope is less certain than its peak. In tests of a metal with a guest, the finer mesh moved changes from the pure host of under 20% by up to 2 percentage points, so a smaller change means little.", "peak_stress_GPa": {"r2SCAN": 22.1, "PBEsol": 20.8, "RPBE": 18.8}, "agreement": "The methods span 3.3 GPa, or 16% of their mean size.", "strain_at_the_peak_percent": {"r2SCAN": 12.5, "PBEsol": 12.5, "RPBE": 12.5}, "how_the_path_ends": {"r2SCAN, PBEsol and RPBE": "The stress passes through a smooth peak."}, "earlier_instability": "Whether a distortion that the path forbids sets in earlier wasn't tested. In r²SCAN, in the pure host, no tested phonon or long wave is clearly unstable at a strain of 12.5%, where the stress is 100% of its highest.", "pure_host_peak_stress_on_the_same_k_points_GPa": {"r2SCAN": 31.6, "PBEsol": 30.1, "RPBE": 27.4}, "change_from_the_pure_host_percent": {"r2SCAN": -30.0, "PBEsol": -30.9, "RPBE": -31.5}, "agreement_on_the_change": "The methods agree on the sign. They span 1.5 percentage points, or 5% of their mean size.", "unstrained_crystal": {"space_group": "Pm-3m (221)", "conventional_cell_to_which_the_indices_refer_as_a_mean_over_the_supercell": {"r2SCAN": {"a_ang": 3.179}, "PBEsol": {"a_ang": 3.158}, "RPBE": {"a_ang": 3.205}}, "volume_that_the_guest_adds_good_to_about_1_r2SCAN_ang3": 6.6, "structure_r2SCAN": {"cell_ang": [[0.0, 6.358, 0.0], [6.358, 0.0, 0.0], [0.0, 0.0, -6.358]], "atoms_ang": ["Mo 1.632 4.726 -4.726", "Mo 4.726 1.632 -4.726", "Mo 0.000 0.000 -3.179", "Mo 1.632 1.632 -1.632", "Mo 3.179 0.000 0.000", "Mo 0.000 3.179 0.000", "Mo 1.632 1.632 -4.726", "Mo 3.179 3.179 -3.179", "Mo 4.726 1.632 -1.632", "Mo 1.632 4.726 -1.632", "Mo 3.179 3.179 0.000", "Mo 4.726 4.726 -4.726", "Mo 0.000 3.179 -3.179", "Mo 3.179 0.000 -3.179", "Mo 4.726 4.726 -1.632", "Pb 0.000 0.000 0.000"]}}, "path_r2SCAN": {"columns": ["strain_percent", "stress_GPa", "energy_meV_per_atom", "volume_change_percent", "strain_along_x_percent", "strain_along_y_percent", "the_Mo–Mo_bond_that_stretches_most_ang"], "rows": ["0.0 | 0.0 | 0.0 | 0.0 | 0.0 | 0.0 | 3.263", "1.0 | 3.04 | 1.5 | 0.4 | -0.3 | -0.3 | 3.301", "2.5 | 7.26 | 9.2 | 1.0 | -0.7 | -0.7 | 3.358", "5.0 | 13.4 | 34.8 | 2.0 | -1.4 | -1.4 | 3.458", "7.5 | 18.1 | 73.0 | 2.9 | -2.2 | -2.2 | 3.562", "10.0 | 21.1 | 120.1 | 3.6 | -2.9 | -2.9 | 3.667", "12.5 | 22.1 | 171.1 | 4.1 | -3.8 | -3.8 | 3.779", "15.0 | 21.7 | 221.6 | 4.4 | -4.7 | -4.7 | 3.891", "17.5 | 20.7 | 269.5 | 4.6 | -5.7 | -5.7 | 3.997"]}, "path_PBEsol_strain_percent_and_stress_GPa": "0.0 0.0; 1.0 2.95; 2.5 7.04; 5.0 13.0; 7.5 17.5; 10.0 20.2; 12.5 20.8; 15.0 20.3", "path_RPBE_strain_percent_and_stress_GPa": "0.0 -0.01; 1.0 2.68; 2.5 6.39; 5.0 11.8; 7.5 15.8; 10.0 18.3; 12.5 18.8; 15.0 18.4", "at_the_highest_stress_r2SCAN": {"space_group": "P4/mmm (123)", "stresses_xx_yy_zz_yz_xz_xy_GPa_tension_positive": [0.0, 0.0, 22.1, 0.0, 0.0, 0.0], "bonds_in_the_cell_with_their_lengths_unstrained_and_here_ang": ["4 Mo–Mo: 3.26 to 3.78", "2 Mo–Pb: 3.18 to 3.58", "6 Mo–Mo: 3.18 to 3.58", "4 Mo–Mo: 3.09 to 3.37", "8 Mo–Mo: 2.73 to 2.85", "16 Mo–Mo: 2.78 to 2.87", "8 Mo–Pb: 2.83 to 2.90", "4 more sets", "12 Mo–Mo: 3.18 to 3.06", "4 Mo–Pb: 3.18 to 3.06", "8 Mo–Mo: 3.26 to 3.10"], "structure": {"cell_ang": [[0.0, 6.116, 0.0], [6.116, 0.0, 0.0], [0.0, 0.0, -7.153]], "atoms_ang": ["Mo 1.551 4.565 -5.263", "Mo 4.565 1.551 -5.263", "Mo 0.000 0.000 -3.576", "Mo 1.551 1.551 -1.890", "Mo 3.058 0.000 0.000", "Mo 0.000 3.058 0.000", "Mo 1.551 1.551 -5.263", "Mo 3.058 3.058 -3.576", "Mo 4.565 1.551 -1.890", "Mo 1.551 4.565 -1.890", "Mo 3.058 3.058 0.000", "Mo 4.565 4.565 -5.263", "Mo 0.000 3.058 -3.576", "Mo 3.058 0.000 -3.576", "Mo 4.565 4.565 -1.890", "Pb 0.000 0.000 0.000"]}}, "run_times": ["r²SCAN relaxation of the crystal, in VASP, 2 runs (1 atoms): 29 to 178 s each on 16 vCPUs (AMD EPYC).", "r²SCAN relaxations of the crystal with its guest, in VASP (16 atoms): 1,607 s on 32 vCPUs (Intel Xeon).", "r²SCAN relaxations along the path, in VASP, 3 runs (16 atoms): 1,401 to 1,624 s each on 32 vCPUs (AMD EPYC, Intel Xeon).", "r²SCAN relaxations along the path, in VASP, 2 runs (1 atoms): 404 to 839 s each on 16 vCPUs (AMD EPYC).", "r²SCAN phonons and stiffness of the unstrained crystal, in VASP (32 atoms): 2,504 s on 32 vCPUs (Intel Xeon).", "r²SCAN phonons and stiffness of the strained crystal, in VASP (32 atoms): 2,670 s on 32 vCPUs (Intel Xeon).", "r²SCAN single point at the peak, and a trial of moments, in VASP (16 atoms): 1,710 s on 32 vCPUs (AMD EPYC).", "PBEsol relaxation of the crystal, in VASP (16 atoms): 654 s on 32 vCPUs (Intel Xeon).", "PBEsol relaxations along the path, in VASP, 2 runs (16 atoms): 814 to 1,342 s each on 32 vCPUs (AMD EPYC, Intel Xeon).", "PBEsol relaxation of the crystal, in VASP (1 atoms): 20 s on 16 vCPUs (AMD EPYC).", "PBEsol relaxations along the path, in VASP (1 atoms): 135 s on 16 vCPUs (AMD EPYC).", "RPBE relaxation of the crystal, in VASP (16 atoms): 367 s on 32 vCPUs (Intel Xeon).", "RPBE relaxations along the path, in VASP, 3 runs (16 atoms): 1,136 to 1,245 s each on 32 vCPUs (AMD EPYC).", "RPBE relaxation of the crystal, in VASP (1 atoms): 20 s on 16 vCPUs (AMD EPYC).", "RPBE relaxations along the path, in VASP (1 atoms): 184 s on 16 vCPUs (AMD EPYC)."]}